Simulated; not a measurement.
{"material": "amorphous Si₃₉Al₃₇La₂₄ oxynitride with 35% N", "family": "silicate, aluminate and oxynitride glasses", "design": {"Al": 37, "Mg": 0, "Sr": 0, "La": 24, "Y": 0, "Sc": 0, "Ta": 0, "Ti": 0, "nitrogen": 35}, "nominal_atomic_percent": {"Si": 15.97, "Al": 15.15, "La": 9.83, "O": 38.39, "N": 20.67}, "method": "One small cell of this glass, which a learned potential quenched from the melt. r²SCAN in the DFT code relaxed the atoms without spin, in a cell whose volume the potential had set, and HSE06 was run on the result. A gap lies between a cell's highest filled and lowest empty levels at Γ, so tail and defect states count. The formation energy is from the elements' crystals and O₂ and N₂ molecules, with no correction. The quench is many orders of magnitude faster than any real melt's, and the glass has no hydrogen or pores, so a deposited film may be denser or lighter. This composition may crystallise, unmix or lose nitrogen when it is really melted.", "check_against_measurements": "None of these values has been checked against measurements.", "atoms_in_the_cell": {"Al": 13, "La": 8, "N": 17, "O": 32, "Si": 13}, "shows_crystalline_order": false, "formation_energy_ev_per_atom": -2.511, "r2scan_gap_ev": 3.303, "hse06_gap_ev": 4.531, "relaxation": {"converged": true, "steps": 7, "energy_change_ev": -0.149, "largest_force_left_ev_per_angstrom": 0.029}, "structure_from_the_learned_potential": {"cubic_cell_side_angstrom": 10.287, "positions_angstrom": {"Al": [[8.49, 5.939, 4.138], [3.084, 6.581, 2.863], [1.029, 9.576, 1.38], [9.402, 1.332, 6.579], [8.754, 8.998, 5.15], [1.74, 2.42, 2.412], [6.443, 1.101, 5.94], [4.659, 7.27, 7.471], [0.98, 6.417, 0.675], [2.604, 6.929, 5.331], [6.168, 9.849, 1.24], [2.206, 8.552, 9.123], [0.501, 6.358, 7.889]], "La": [[7.192, 1.849, 9.339], [3.757, 4.158, 0.213], [5.223, 2.124, 3.162], [1.131, 1.534, 9.652], [1.942, 10.175, 4.762], [8.847, 0.802, 2.751], [5.713, 8.607, 4.28], [7.969, 7.183, 0.385]], "N": [[7.896, 7.362, 5.274], [10.287, 4.591, 8.08], [2.079, 0.564, 2.537], [6.448, 7.697, 7.76], [7.112, 5.138, 6.781], [2.588, 3.523, 8.175], [0.395, 7.891, 1.58], [1.23, 3.734, 5.596], [7.589, 4.77, 9.445], [10.112, 9.241, 3.971], [5.43, 3.273, 8.363], [9.168, 7.287, 7.837], [7.909, 2.25, 6.936], [2.486, 9.687, 0.238], [8.762, 4.209, 4.834], [8.208, 9.582, 9.048], [2.175, 7.919, 3.806]], "O": [[2.934, 2.927, 3.652], [9.335, 2.783, 9.869], [0.224, 3.036, 3.028], [4.64, 9.802, 2.165], [10.107, 6.384, 3.697], [9.833, 5.436, 0.328], [1.452, 6.919, 9.332], [7.358, 5.894, 2.752], [6.834, 1.202, 1.515], [0.557, 1.941, 7.397], [4.827, 6.769, 2.968], [2.842, 5.471, 4.269], [9.428, 9.806, 6.638], [5.825, 6.285, 0.618], [0.694, 9.348, 8.561], [5.204, 4.274, 2.2], [9.945, 1.654, 4.936], [4.674, 5.51, 8.02], [4.246, 7.382, 5.753], [10.072, 0.422, 0.947], [5.799, 9.529, 9.869], [7.519, 10.286, 4.862], [4.92, 0.526, 4.973], [4.048, 1.691, 0.952], [6.413, 2.805, 5.075], [7.262, 8.814, 2.101], [3.588, 8.371, 8.178], [1.508, 6.785, 6.581], [2.493, 5.872, 1.408], [6.183, 0.205, 7.472], [1.837, 3.144, 0.856], [3.974, 3.828, 5.907]], "Si": [[6.618, 9.268, 8.467], [1.103, 3.542, 7.328], [7.716, 6.833, 6.906], [3.381, 0.254, 1.371], [10.155, 3.296, 4.593], [6.381, 4.72, 8.284], [4.084, 3.887, 7.528], [5.85, 5.768, 2.14], [2.731, 3.977, 4.875], [9.256, 4.365, 9.459], [9.457, 8.971, 8.117], [0.464, 7.804, 3.291], [7.593, 3.639, 5.944]]}}, "structure_relaxed_by_dft": {"cubic_cell_side_angstrom": 10.287, "positions_angstrom": {"Al": [[8.484, 5.933, 4.156], [3.071, 6.584, 2.852], [1.034, 9.555, 1.459], [9.397, 1.325, 6.584], [8.773, 9.004, 5.138], [1.726, 2.451, 2.407], [6.456, 1.094, 5.942], [4.685, 7.292, 7.493], [0.955, 6.381, 0.678], [2.629, 6.949, 5.357], [6.182, 9.871, 1.244], [2.226, 8.511, 9.16], [0.497, 6.328, 7.891]], "La": [[7.145, 1.869, 9.345], [3.723, 4.115, 0.222], [5.199, 2.13, 3.179], [1.05, 1.476, 9.656], [1.841, 10.194, 4.783], [8.79, 0.844, 2.761], [5.725, 8.616, 4.258], [7.975, 7.181, 0.367]], "N": [[7.909, 7.374, 5.278], [10.263, 4.562, 8.082], [2.098, 0.603, 2.559], [6.477, 7.695, 7.793], [7.122, 5.136, 6.769], [2.586, 3.541, 8.171], [0.378, 7.858, 1.581], [1.239, 3.722, 5.595], [7.552, 4.694, 9.429], [10.1, 9.224, 3.92], [5.417, 3.254, 8.3], [9.189, 7.279, 7.819], [7.9, 2.23, 6.919], [2.47, 9.662, 0.287], [8.762, 4.194, 4.834], [8.263, 9.618, 8.997], [2.166, 7.928, 3.813]], "O": [[2.937, 2.999, 3.607], [9.301, 2.757, 9.888], [0.224, 3.079, 3.024], [4.658, 9.842, 2.169], [10.11, 6.362, 3.727], [9.798, 5.418, 0.317], [1.454, 6.881, 9.344], [7.337, 5.916, 2.782], [6.82, 1.234, 1.53], [0.549, 1.94, 7.408], [4.805, 6.777, 2.948], [2.827, 5.505, 4.277], [9.506, 9.802, 6.599], [5.855, 6.341, 0.632], [0.732, 9.325, 8.549], [5.216, 4.287, 2.153], [9.954, 1.661, 4.94], [4.705, 5.52, 8.028], [4.273, 7.395, 5.773], [10.079, 0.407, 1.024], [5.863, 9.57, 9.866], [7.536, 10.278, 4.863], [4.959, 0.518, 4.95], [4.03, 1.708, 0.926], [6.429, 2.798, 5.054], [7.276, 8.864, 2.124], [3.607, 8.369, 8.212], [1.544, 6.724, 6.602], [2.47, 5.842, 1.42], [6.172, 0.18, 7.453], [1.794, 3.117, 0.82], [3.981, 3.875, 5.882]], "Si": [[6.663, 9.284, 8.457], [1.097, 3.54, 7.332], [7.722, 6.833, 6.908], [3.384, 0.269, 1.382], [10.162, 3.299, 4.589], [6.364, 4.702, 8.255], [4.07, 3.908, 7.51], [5.848, 5.785, 2.138], [2.728, 4.008, 4.859], [9.23, 4.337, 9.461], [9.498, 8.959, 8.089], [0.46, 7.767, 3.284], [7.591, 3.633, 5.943]]}}, "run_times": ["a learned potential's quench at 7 K/ps in LAMMPS, 4 melts to a run, 4 runs (398 to 403 atoms): 4,410 to 5,894 s each on 4 vCPUs (AMD EPYC).", "a learned potential's quench of 6 small cells in LAMMPS (78 atoms): 483 s on 4 vCPUs (AMD EPYC).", "r²SCAN relaxation, 6 runs (76 to 83 atoms): 25 to 71 s each on 16 vCPUs (AMD EPYC).", "r²SCAN single point, 6 runs (76 to 83 atoms): 6 to 14 s each on 16 vCPUs (AMD EPYC).", "HSE06 single point, 6 runs (76 to 83 atoms): 13 to 30 s each on 16 vCPUs (AMD EPYC)."]}